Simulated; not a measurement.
{"formula": "BaNbF7", "space_group": "P2_1/m", "property": "elastic stiffness", "method": {"name": "r²SCAN, from the stresses under strains of about 1% with the atoms relaxed, at 0 K", "program": "dft", "known_error": "In our tests of r²SCAN on semiconductors and insulators without moments, the bulk modulus was typically 6% from the measured one (167 crystals), and the shear modulus 4%, mostly too high (57)."}, "notes": ["The constants are the independent ones, in Voigt's notation, with x along a and y in the plane of a and b.", "The first three moduli are a polycrystal's, as Hill's means of Reuss's and Voigt's bounds, and they give the sound speeds and the Debye temperature. The hydrostatic bulk modulus is a single crystal's, in the limit of zero pressure. The minimum conductivity is Cahill's estimate of what vibrations alone would carry in the same solid fully disordered, at high temperature, and isn't the crystal's.", "An elastically stable crystal can still have unstable vibrations.", "The remaining notes are on the crystal's structure and ground state.", "The gap of a halide in r²SCAN is typically 25 to 35% too narrow, by our tests."], "caution": "The crystal's structure or ground state is in some doubt; see the notes after the results.", "values": {"bulk_modulus_GPa": 45.2, "shear_modulus_GPa": 23.5, "young_modulus_GPa": 60.0, "poisson_ratio": 0.28, "elastically_stable": true, "elastic_constants_GPa": {"C11": 55.5, "C12": 34.1, "C13": 25.2, "C22": 97.5, "C23": 33.5, "C33": 84.5, "C44": 20.8, "C55": 32.7, "C66": 23.2, "C15": -2.0, "C25": -3.5, "C35": 10.1, "C46": -7.3}, "density_g_per_cm3": 4.61, "hydrostatic_bulk_modulus_GPa": 43.5, "bulk_modulus_bounds_GPa": [43.5, 47.0], "shear_modulus_bounds_GPa": [22.0, 25.0], "universal_anisotropy_index": 0.77, "bulk_over_shear_modulus": 1.93, "young_moduli_along_x_y_z_GPa": [40.8, 71.3, 64.7], "linear_compressibilities_along_x_y_z_per_TPa": [12.8, 3.42, 6.77], "longitudinal_sound_speed_km_per_s": 4.07, "transverse_sound_speed_km_per_s": 2.26, "mean_sound_speed_km_per_s": 2.51, "debye_temperature_K": 307, "minimum_lattice_thermal_conductivity_W_per_m_K": 0.8}, "structure": {"cell": {"a": 4.989, "b": 7.508, "c": 7.003, "beta": 94.12}, "sites": [["Ba", "2e", 0.0343, 0.25, 0.313], ["Nb", "2e", 0.4566, 0.25, 0.7832], ["F", "2e", 0.1582, 0.25, 0.9426], ["F", "2e", 0.5787, 0.25, 0.5182], ["F", "2e", 0.6254, 0.25, 0.0447], ["F", "4f", 0.1967, 0.0797, 0.6466], ["F", "4f", 0.3336, 0.5364, 0.2112]], "relaxed_in": "r²SCAN", "starting_structure": "a guess, made by putting other elements into a known structure and scaling its cell"}, "ground_state": {"method": "r²SCAN", "program": "dft", "energy_above_hull_meV_per_atom": 8, "magnetic_order": "none"}, "notes_on_the_results": {"notes": ["The remaining notes are on the crystal's structure and ground state.", "The crystal lies 8 meV per atom above another structure of this formula, one built by analogy with a form of BaTaF₇, in space group Pa-3."]}, "run_times": {"this_property": ["r²SCAN relaxation in a fixed cell for the elastic constants, 9 runs (18 atoms, 72 k-points): from 9 s (2 steps) to 34 s (6 steps) on 16 vCPUs, summing to 2.8 min."]}}